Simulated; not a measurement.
{"film": "amorphous In–Ti oxide (In:Ti = 5:1)", "defect": "an oxygen vacancy", "series": "Oxygen vacancies in amorphous In–Ti oxide (In:Ti = 5:1), from site to site", "method": "Plane-wave PAW DFT in our DFT code, at the one k-point (¼, ¼, ¼) and at the film's own fixed lattice. r²SCAN found the structures, with the middle of a smooth cutoff at 330 eV in the searches and then at 540 eV. HSE06, DD-PBE0 and HISS are single points at those structures, at 510 eV. DD-PBE0 has 1/ε∞ = 0.24 of exact exchange, by the film's calculated ε∞, and HISS is a double range-separated hybrid. An even number of electrons was relaxed without spin, and then tested for a lower magnetic state in r²SCAN, but in the hybrids' single points only at saddles with a narrow gap, and where Ti has about a fifth or more of r²SCAN's highest filled level. \"HSE06, relaxed\" is no single point, but has each structure converged again in HSE06. At each charge DFT relaxed starting structures about the site, and for a full shell that stayed there a learned potential proposed more. The lowest form at the site was taken, which needn't be the lowest in the cell. Where hops were searched, it then settled, step by step, into any lower minimum that it reaches with its electrons kept, either over less than 0.2 eV or, if that minimum is no hop away, by a way no higher than its lowest hop. Values are for the settled form unless they say otherwise. No search was made for single electrons on one or two Ti ions, which r²SCAN may not hold. A vacancy lies at that O site of the perfect film which is left over when all O are matched to those by the least movement, so it can move while trapped electrons stay on some of the same metals. An ionised one often settles at another site, and its main level then includes that move. Annealing, which wasn't done, would let an ionised one find lower sites and the glass close up further about it, and so raise its levels. Where no other start held two electrons, some moved metals or an O by 1 to 3 Å to make room for them, and how fast such a form arises is unknown. A hop moves an O or H by over 1.5 Å to another site, or changes what an H is bonded to. It keeps any trapped electrons at every minimum and saddle on its way, and in r²SCAN has a barrier back of at least 0.15 eV. Its barrier is r²SCAN's highest saddle over the start, with no zero-point energy or correction for images. Where it has several, those within 0.1 eV of that one were tested too, and some lower ones, as where its prefactor is large. Its rate adds the waiting time over any of them that lengthens the wait by a quarter or more in some method. An untested one may still be the slowest. A rate is along that one way, and counts no time in any minimum but the start. A hop's end may fall further. A single hop may be undone, so these aren't the activation energies of diffusion. Climbing-image nudged elastic bands (NEBs) ran towards the likeliest neighbouring minima. A saddle was sought at each hump, and any that converged was relaxed down both sides, until saddles, or NEBs with no hump, joined the two ends, or a few rounds had run. The lowest hops found are given, with each sort of end in turn. Rates are from harmonic transition-state theory with quantum modes and no thermal expansion, times Skodje and Truhlar's tunnelling factor for a parabolic barrier. A prefactor is one saddle's rate divided by exp(−barrier/kT), so it includes the zero-point energy, which the barrier leaves out. Every method's rate has r²SCAN's prefactor, in which any other mode within 15 cm⁻¹ of zero counts as 15. The modes are the whole cell's, at the lower cutoff. Structures and charges are r²SCAN's. A metal counts as bonded to O and to H within 2.65 and 2.45 Å for In and 2.55 and 2.3 Å for Ti. A bond to O is broken or made if it passes that by 0.15 Å on both sides. Coordinates are in Å from the O, the vacant site, the H or the middle of two H.", "film's_making": "The film is modelled by 6 cubic and periodic cells of 155 atoms, with no surface and no hydrogen of their own. They're fully oxidised (In at +3, Ti at +4), so no cation dopes them, and they have no carriers. A learned potential cooled each from a melt, at 30 K/ps from 1,900 to 700 K, at no pressure. Its cations began mixed at random, and cells so small can't show whether they would separate. 1 more of this film's cells was dropped for beginning to crystallise. r²SCAN relaxed the cells to zero pressure, though a cube keeps a shear stress, mostly of 1 to 2 GPa, and aged them: it put a vacancy (neutral, and +2) or a proton at each O, or a hydride beside each metal atom, relaxed, undid that and relaxed again, and kept forms that were over 0.04 eV lower with no O–O or metal–metal bond. A wider search can still find lower ones. A sputtered or ALD film isn't made so, and its structure may differ.", "known_errors": "A random sample of defects was repeated, across some tens of amorphous oxides of In or Sn with various other cations. At the same structures, 55 r²SCAN barriers differed in VASP by 0.04 eV (root mean square; 5% of their mean). Against the RPA at the same structures, 227 barriers differed by 14% of their mean in r²SCAN, 8% in HSE06, 7% in DD-PBE0 and 18% in HISS (root mean squares). On average r²SCAN's were 7% lower, and HISS's 7% higher. The following tests are of the same methods in amorphous In–Ga–Zn oxides, and not in this film. At 34 sites r²SCAN's search was repeated with twice the effort and another seed. Of their 50 lowest barriers, 37 stayed within 0.05 eV. The rest moved by a median of 24%, and three several-fold, mostly as the defect began in another form. At the full cutoff and with opposite finite differences, 12 hops' r²SCAN prefactors moved by 0.08 of a decade (root mean square; 20%), but the harmonic approximation itself wasn't tested. Converged again in cells eight times as large, in r²SCAN at the lower cutoff, 61 barriers moved by 0.10 eV (root mean square; 12% of their mean), and most where the defect rearranges the film widely. Nine more had saddles whose filled level lay over r²SCAN's conduction edge or within 0.3 eV of it, and at least four of those ionised. Even with their electrons kept at the defect, the nine fell by 25% on average (17% in HSE06 at those structures), and two by over 75%. ", "lab_check": "Nothing that this method gives for defects in this film has been checked against measurements. Against six measured amorphous oxides with Sn or Mg, HSE06's gaps were on average 31% too narrow, and HISS's and DD-PBE0's 12 and 15% off (root mean squares). What follows is of the same method in oxides of In, Ga and Zn alone. We found no measured barrier or rate that is known to be this defect's, so these values are unchecked. Models of films' anneals and transistors' drift that were built on like calculations have missed their tests against measurements.", "cell": {"atoms": "In50 Ti10 O95", "side_Å": 12.64, "film's_density_g/cm³": 6.37}, "site": "cell 1, site 99 (In3), an O that was chosen at random, apart from its cell's others", "charges": [{"charge": "+2", "start": {"vacant_O_site_in_the_perfect_film": {"its_metals_(and_how_many_O_each_has)": "In at 2.01 Å (6 O), In at 2.07 Å (6 O), In at 2.07 Å (6 O)", "Bader_charge_e": -1.25, "electron's_potential_energy_over_the_mean_at_O_eV": 0.38}}, "search": "13 relaxations at neighbouring places, 31 NEBs and 36 saddles", "hops": [{"hop": "the vacancy moves", "saddles_on_the_way": 2, "at_the_highest": "a rearrangement on the way", "film's_change": {"furthest_move": "O by 2.42 Å", "move_over_0.5_Å": "6 O, 4 In and 1 Ti", "bonds_broken": "8 In–O and 1 Ti–O", "bonds_made": "7 In–O and 2 Ti–O"}, "saddle": {"its_unstable_mode_moves_most": "O", "moving_O's_metals": "In at 2.01 Å (4 O), In at 2.02 Å (4 O)", "atoms_within_3.5_Å_of_the_moving_O_xyz": "O 0.00 0.00 0.00; In -1.68 1.10 0.06; In 1.19 -0.79 -1.42; O 0.85 0.29 2.53; Ti 0.16 -1.45 2.27; O 1.32 -2.23 1.00; In 1.50 2.45 -0.53; O 2.76 1.00 0.29; O -0.58 2.92 -0.25; O -1.77 1.37 2.18; O -1.16 1.27 -2.63; O -1.60 -1.39 2.51; O 0.18 -2.28 -2.44; Ti -0.22 2.29 2.62", "imaginary_wavenumber_cm⁻¹": 129}, "end": {"metals_about_the_emptied_site": "In4"}, "end_over_the_start_eV": {"r²SCAN": -0.46, "HSE06": -0.65, "DD-PBE0": -0.63, "HISS": -0.94, "HSE06, relaxed": -0.6}, "barrier_eV": {"r²SCAN": 0.33, "HSE06": 0.28, "DD-PBE0": 0.28, "HISS": 0.22, "HSE06, relaxed": 0.31}, "barrier's_range_across_methods": {"eV": 0.11, "percent_of_their_mean": 40}, "zero-point_change_eV": 0.01, "other_saddles_that_slow_it": [{"over_r²SCAN's_highest_eV": {"r²SCAN": -0.1, "HSE06": -0.14, "DD-PBE0": -0.13, "HISS": -0.24}, "imaginary_wavenumber_cm⁻¹": 58, "zero-point_change_eV": 0.05, "prefactor_THz": {"100 °C": 0.03, "250 °C": 0.035, "400 °C": 0.038}}], "rates": {"100 °C": {"prefactor_THz": 0.51, "log10_of_the_rate_per_second": {"r²SCAN": 7.0, "HSE06": 7.9, "DD-PBE0": 7.9, "HISS": 8.8, "HSE06, relaxed": 7.4}, "range_in_decades": 1.7}, "250 °C": {"prefactor_THz": 0.55, "log10_of_the_rate_per_second": {"r²SCAN": 8.2, "HSE06": 8.9, "DD-PBE0": 8.8, "HISS": 9.6, "HSE06, relaxed": 8.5}, "range_in_decades": 1.5}, "400 °C": {"prefactor_THz": 0.57, "log10_of_the_rate_per_second": {"r²SCAN": 8.7, "HSE06": 9.3, "DD-PBE0": 9.3, "HISS": 10.0, "HSE06, relaxed": 9.0}, "range_in_decades": 1.3}}, "notes": ["Its rates count the other saddle given too, while the barrier and the prefactor beside them are those of r²SCAN's highest alone. A height over it is from single points at both saddles, as the search left them, with spin tested only at a narrow gap. Relaxed HSE06 takes HSE06's."]}, {"hop": "the vacancy moves", "saddles_on_the_way": 2, "film's_change": {"furthest_move": "O by 1.67 Å", "move_over_0.5_Å": "6 O and 1 Ti", "bonds_broken": "5 In–O and 3 Ti–O", "bonds_made": "5 In–O and 2 Ti–O"}, "saddle": {"its_unstable_mode_moves_most": "O", "moving_O's_metals": "Ti at 1.83 Å (4 O), In at 2.28 Å (5 O), In at 2.32 Å (5 O)", "atoms_within_3.5_Å_of_the_moving_O_xyz": "O 0.00 0.00 0.00; Ti -0.57 -0.98 -1.44; In -0.53 0.08 2.22; In 2.14 0.70 0.56; O 0.81 1.70 1.89; In -2.13 1.67 -0.23; O -2.54 0.05 1.25; O -0.29 0.04 -2.90; O 2.67 -0.46 -1.30; O -2.21 -1.71 -1.24; O 0.51 -2.39 -1.88; O 0.03 -1.74 2.88; Ti 2.28 -2.28 -1.17", "imaginary_wavenumber_cm⁻¹": 45}, "end": {"metals_about_the_emptied_site": "In2Ti2"}, "end_over_the_start_eV": {"r²SCAN": 0.37, "HSE06": 0.27, "DD-PBE0": 0.27, "HISS": 0.17}, "barrier_eV": {"r²SCAN": 0.6, "HSE06": 0.56, "DD-PBE0": 0.56, "HISS": 0.56, "HSE06, relaxed": 0.61}, "barrier's_range_across_methods": {"eV": 0.05, "percent_of_their_mean": 8}, "zero-point_change_eV": 0.03, "rates": {"100 °C": {"prefactor_THz": 0.13, "log10_of_the_rate_per_second": {"r²SCAN": 3.0, "HSE06": 3.5, "DD-PBE0": 3.5, "HISS": 3.5, "HSE06, relaxed": 2.9}, "range_in_decades": 0.7}, "250 °C": {"prefactor_THz": 0.15, "log10_of_the_rate_per_second": {"r²SCAN": 5.4, "HSE06": 5.8, "DD-PBE0": 5.8, "HISS": 5.8, "HSE06, relaxed": 5.3}, "range_in_decades": 0.5}, "400 °C": {"prefactor_THz": 0.16, "log10_of_the_rate_per_second": {"r²SCAN": 6.7, "HSE06": 7.0, "DD-PBE0": 7.0, "HISS": 7.0, "HSE06, relaxed": 6.6}, "range_in_decades": 0.4}}, "notes": ["At the end, relaxing in HSE06 led to another structure, with a move of 0.7 Å, so that has no value."]}, {"hop": "the vacancy moves", "saddles_on_the_way": 2, "film's_change": {"furthest_move": "O by 2.40 Å", "move_over_0.5_Å": "9 O, 1 Ti and 2 In", "bonds_broken": "9 In–O and 1 Ti–O", "bonds_made": "9 In–O and 2 Ti–O"}, "saddle": {"its_unstable_mode_moves_most": "O", "moving_O's_metals": "In at 2.01 Å (4 O), In at 2.07 Å (5 O), In at 2.35 Å (6 O)", "atoms_within_3.5_Å_of_the_moving_O_xyz": "O 0.00 0.00 0.00; In -1.05 -0.94 1.44; In 1.93 -0.44 -0.59; In -0.01 2.23 0.74; O -2.04 1.63 0.15; O 0.69 -0.20 -2.56; In -1.28 -0.97 -2.17; O 0.69 2.60 -1.24; O 1.66 1.69 1.88; O 0.12 -2.39 2.20; O 2.53 -2.00 0.56; O -2.81 -1.76 0.86", "imaginary_wavenumber_cm⁻¹": 95}, "end": {"metals_about_the_emptied_site": "In4"}, "end_over_the_start_eV": {"r²SCAN": -0.08, "HSE06": -0.14, "DD-PBE0": -0.13, "HISS": -0.3, "HSE06, relaxed": -0.14}, "barrier_eV": {"r²SCAN": 0.88, "HSE06": 0.76, "DD-PBE0": 0.76, "HISS": 0.61, "HSE06, relaxed": 0.83}, "barrier's_range_across_methods": {"eV": 0.27, "percent_of_their_mean": 35}, "zero-point_change_eV": 0.04, "rates": {"100 °C": {"prefactor_THz": 0.085, "log10_of_the_rate_per_second": {"r²SCAN": -1.0, "HSE06": 0.7, "DD-PBE0": 0.6, "HISS": 2.6, "HSE06, relaxed": -0.2}, "range_in_decades": 3.6}, "250 °C": {"prefactor_THz": 0.1, "log10_of_the_rate_per_second": {"r²SCAN": 2.5, "HSE06": 3.7, "DD-PBE0": 3.7, "HISS": 5.1, "HSE06, relaxed": 3.0}, "range_in_decades": 2.6}, "400 °C": {"prefactor_THz": 0.11, "log10_of_the_rate_per_second": {"r²SCAN": 4.5, "HSE06": 5.4, "DD-PBE0": 5.3, "HISS": 6.5, "HSE06, relaxed": 4.9}, "range_in_decades": 2.0}}}]}, {"charge": "0", "start": {"vacant_O_site_in_the_perfect_film": {"its_metals_(and_how_many_O_each_has)": "In at 2.01 Å (6 O), In at 2.07 Å (6 O), In at 2.07 Å (6 O)", "Bader_charge_e": -1.25, "electron's_potential_energy_over_the_mean_at_O_eV": 0.38}, "trapped_electrons": {"of_the_highest_filled_level": "In with 4 O has 22% (and gains 0.66 e), In with 5 O has 14% (and gains 0.40 e)", "closest_of_those_metals": "In–In at 2.93 Å, against 3.55 in the perfect film"}}, "search": "14 relaxations at neighbouring places, 12 NEBs and 12 saddles", "ionising": "It can give electrons to the conduction band. In r²SCAN the lowest such way found has its top 0.43 eV over the start. That is only an upper bound, and has no rate, since the band lies well over its true edge at this k-point. That way is lower than any hop that was found at this charge, so in r²SCAN it would probably ionise first.", "hops": [{"hop": "the vacancy moves", "saddles_on_the_way": 2, "film's_change": {"furthest_move": "O by 3.46 Å", "move_over_0.5_Å": "2 O", "bonds_broken": "3 In–O and 1 Ti–O", "bonds_made": "4 In–O"}, "saddle": {"its_unstable_mode_moves_most": "O", "moving_O's_metals": "In at 1.99 Å (5 O), In at 2.08 Å (6 O), Ti at 2.44 Å (5 O), In at 2.65 Å (5 O)", "atoms_within_3.5_Å_of_the_moving_O_xyz": "O 0.00 0.00 0.00; In -0.15 -1.17 -1.60; In -0.16 -0.48 2.02; Ti -1.26 2.05 -0.43; O -0.71 1.89 1.40; O 1.98 0.07 -1.70; In 2.62 -0.03 0.35; O -0.61 1.64 -2.13; O 1.71 0.57 2.18; O -1.92 -1.57 1.65; O 1.69 2.72 -0.23; O -0.73 -3.13 -0.83; In 1.54 2.08 -2.20", "imaginary_wavenumber_cm⁻¹": 164}, "end": {"trapped_electrons": {"of_the_highest_filled_level": "In with 3 O has 22% (and gains 0.63 e), In with 4 O has 16% (and gains 0.46 e)", "closest_of_those_metals": "In–In at 2.90 Å, against 3.46 in the perfect film"}, "metals_about_the_emptied_site": "In3Ti"}, "end_over_the_start_eV": {"r²SCAN": -0.03, "HSE06": -0.13, "DD-PBE0": -0.13, "HISS": -0.26, "HSE06, relaxed": -0.14}, "barrier_eV": {"r²SCAN": 0.95, "HSE06": 0.91, "DD-PBE0": 0.91, "HISS": 0.85, "HSE06, relaxed": 0.9}, "barrier's_range_across_methods": {"eV": 0.1, "percent_of_their_mean": 11}, "zero-point_change_eV": 0.03, "other_saddles_that_slow_it": [{"over_r²SCAN's_highest_eV": {"r²SCAN": -0.14, "HSE06": -0.06, "DD-PBE0": -0.04, "HISS": 0.15}, "imaginary_wavenumber_cm⁻¹": 90, "zero-point_change_eV": 0.01, "prefactor_THz": {"100 °C": 8.2, "250 °C": 9.3, "400 °C": 9.9}}], "rates": {"100 °C": {"prefactor_THz": 4.0, "log10_of_the_rate_per_second": {"HSE06": 0.3, "DD-PBE0": 0.3, "HISS": -0.6, "HSE06, relaxed": 0.4}, "range_in_decades": 1.0}, "250 °C": {"prefactor_THz": 4.9, "log10_of_the_rate_per_second": {"HSE06": 3.9, "DD-PBE0": 3.8, "HISS": 3.3, "HSE06, relaxed": 4.0}, "range_in_decades": 0.6}, "400 °C": {"prefactor_THz": 5.4, "log10_of_the_rate_per_second": {"HSE06": 5.9, "DD-PBE0": 5.8, "HISS": 5.5, "HSE06, relaxed": 5.9}, "range_in_decades": 0.4}}, "notes": ["Its rates count the other saddle given too, while the barrier and the prefactor beside them are those of r²SCAN's highest alone. A height over it is from single points at both saddles, as the search left them, with spin tested only at a narrow gap. Relaxed HSE06 takes HSE06's.", "It has no rate in r²SCAN, where at another of its saddles the highest filled level lies over the conduction edge or within 0.3 eV of it."]}], "notes": ["The search went on past any minimum in which its electrons stayed on the same two metals, or in the same lone pair of a Sn, Sb or Ge, and counted that as its own site."]}], "note_on_the_runs": "A run of rough relaxations has up to four, with the time of all and the steps of the longest.", "run_times": ["rough r²SCAN relaxations of a search, in our DFT code, 8 runs (154 atoms): 197 to 997 s each on 4 vCPUs (AMD EPYC, Intel Xeon).", "rough r²SCAN bands, with their saddles and descents, in our DFT code, 43 runs (154 atoms): 223 to 5,191 s each on 4 vCPUs (AMD EPYC, Intel Xeon).", "r²SCAN saddle search and single point, in our DFT code, 4 runs (154 atoms): 267 to 717 s each on 8 vCPUs (AMD EPYC, AMD EPYC 9755, Intel Xeon).", "single points in HSE06, DD-PBE0, HISS, with the search for lower states, in our DFT code, 8 runs (154 atoms): 39 to 53 s each on one H100.", "HSE06 saddle search and single point, in our DFT code, 4 runs (154 atoms): 28 to 61 s each on one H100.", "r²SCAN relaxation and single point, in our DFT code, 5 runs (154 atoms): 390 to 839 s each on 8 vCPUs (AMD EPYC 9755, Intel Xeon).", "HSE06 relaxation and single point, in our DFT code, 4 runs (154 atoms): 22 to 50 s each on one H100.", "the whole cell's rough r²SCAN force constants, by finite differences, in our DFT code, 8 runs (154 atoms): 145 to 193 s each on one H100.", "single points in r²SCAN, HSE06, DD-PBE0, HISS, with the search for lower states, in our DFT code, 5 runs (154 atoms): 43 to 147 s each on one H100."]}